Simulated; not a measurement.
{"material": "Cmcm YSi(001) on Fd-3m CoAl₂O₄(110)", "family": "metals on semiconductors and insulators", "design": {"substrate": "CoAl2O4", "film": "YSi", "fit": 1}, "method": "One abrupt interface between two stoichiometric slabs in vacuum, at 0 K, with the film strained to the substrate. Indices are on the axes of each space group's standard setting. Each crystal was relaxed beforehand in r²SCAN+rVV10 in VASP. The learned potential PET-MAD ranked its faces and endings, and with D3 chose the arrangement, and but for magnetic metals and some other magnets set the film's thinning and inner displacements and each slab's far face, which DFT holds as they are. r²SCAN+rVV10 in our DFT code (PAW, 480 eV, dipole correction) relaxed up to 6 Å on each side of the interface, and the same atoms of each slab alone, for up to three pairs of endings. The values are those of the pair with the highest work of separation less the cost of its two cuts, which is the potential's less what the bare slabs gain in DFT. Band edges are those of the unstrained bulk crystals in HSE06, plus any spin–orbit shift from r²SCAN in VASP, lined up by the atoms' potentials in each slab's middle, and followed to the interface along any field there.", "check_against_measurements": {"summary": "The barriers were compared with published measurements on 249 pairs, whatever face was measured and with a pair's two barriers related by its measured gap, and were 0.45 eV off for electrons and 0.53 for holes (root mean square), with the largest misses on wide gaps. Their differences between two substrates under one metal beat predicting none, though for electrons only narrowly without the gaps of over 5 eV, but those between two metals on one substrate didn't: they were 0.44 eV off against 0.38, though 70% of those measured at 0.2 eV or more had the right sign. The works were compared with those of 62 pairs, mostly from liquid drops on ceramics or glass and then raised by 28% (the median by which the solid metals' calculated surface energies exceed their liquids' measured surface tensions), and were 0.76 J/m² too high on average, most of all on nitrides, SiC and diamond, and their differences were worse than predicting none (1.04 against 0.54 J/m²). The dipole is unchecked. Where two metals' barriers were calculated to differ by 0.65 eV or more, the measured difference was typically a third of that, so a ranking of metals is the calculation's, and may not hold in real contacts. The 25 electron barriers that were calculated at 0.6 eV or less, with 1.5 eV or more for holes, were 0.5 eV too low on average. About a fifth of the library was added after this comparison: most of its magnets, ordered alloys and semimetals, every crystal of over 24 atoms, and those with Pr, Nd or a noble gas. Eleven electron barriers with those metals, seven of them Cr's, were then 0.77 eV off, or 0.43 without Cr on BN, which was 2.2 eV too low. Three more were stopped unfinished.", "properties": {"electron barrier": {"bar": "missed, with an error in a change of substrate of 0.63 eV, against a bar of 0.40 and 1.31 for predicting no change", "least_change_taken_as_resolved": "0.65 eV"}, "hole barrier": {"bar": "missed, with an error in a change of substrate of 0.80 eV, against a bar of 0.40 and 1.71 for predicting no change", "least_change_taken_as_resolved": "0.8 eV"}}, "failed": {"a barrier's change between two metals on one substrate": "an error of 0.44 eV, against a bar of 0.40 and 0.38 for predicting no change", "work of separation": "an error in a change of 1.04 J/m², against a bar of 0.45 and 0.54 for predicting no change"}}, "known_limit": "Against measurements of liquid metals on crystals with a gap, this method's works of separation did worse than predicting no change. They are those of ideal, clean faces, and can be many times the measured ones, above all on diamond, SiC and nitrides. Our DFT code often warns that a k-mesh, which is shifted off Γ, lacks the crystal's symmetry. For 107 bulk crystals with that warning, the HSE06 gaps were within 0.1 eV of VASP's. Its effect on the slabs is untested.", "warnings": ["HSE06 can miss a magnet's gap by over 1 eV. It makes those of iron(III)'s and chromium(III)'s oxides too wide, and those of manganese(II)'s compounds too narrow.", "Nothing tests how far the two crystals would react in time, or whether this interface could be grown. Other faces, endings or oxygen contents can give very different values."], "caution": "Some of these results are doubtful; see the notes after them.", "substrate": {"formula": "CoAl2O4", "space_group": "Fd-3m", "lattice_lengths_A": [8.068, 8.068, 8.068], "face": "(110)", "cells_in_the_ending": 1, "outer_planes_before_relaxing": "AlO, O at 0.3 Å, Co₂Al₂O₄ at 1.6 Å, Al₂O₂ at 2.9 Å (the cut goes through a plane of Al₂O₂, and leaves it partly filled, with AlO)", "on_the_relaxed_bare_face": "each element's outermost atom lies at a depth of 0.0 Å for O, 0.5 Å for Al and 1.4 Å for Co", "space_group_note": "The group is that without the spins. The cell was relaxed in a magnetic order of lower symmetry.", "hse06_gap_eV": 5.09, "r2scan_rvv10_gap_without_spin_orbit_coupling_eV": 2.26, "spin_orbit_coupling_included": false, "bare_ionisation_energy_eV": 7.23, "bare_electron_affinity_eV": 2.14}, "film": {"formula": "YSi", "space_group": "Cmcm", "lattice_lengths_A": [4.276, 10.526, 3.837], "face": "(001)", "cells_in_the_ending": 1, "outer_planes_before_relaxing": "YSi, YSi at 1.9 Å", "on_the_relaxed_bare_face": "each element's outermost atom lies at a depth of 0.0 Å for Si and 0.0 Å for Y", "note": "The lattice lengths are the unstrained crystal's, and the bare levels the strained film's.", "bare_work_function_eV": 3.25}, "fit": "4 cells of YSi(001) on 2 of CoAl₂O₄(110), with [1-10] along [1-10], in 92.1 Å² and 244 atoms; the film is strained by +3.6% and −1.4% in the plane and −0.1% along its normal", "values": {"electron_barrier_eV": 2.18, "hole_barrier_eV": 2.91, "work_of_separation_J_per_m2": 1.53, "shortest_distance_across_A": 2.14, "interface_dipole_eV": -1.06}, "standard_errors": {}, "definitions": {"electron_barrier_eV": "The substrate's conduction edge less the Fermi level.", "hole_barrier_eV": "The Fermi level less the substrate's valence edge.", "work_of_separation_J_per_m2": "The energy to part the interface into two relaxed slabs, with the film still strained.", "shortest_distance_across_A": "The shortest distance between an atom of the substrate and one of the film.", "interface_dipole_eV": "How far joining raises the film's levels against the substrate's, from where a common vacuum level puts them."}, "search": ["the learned potential PET-MAD, with D3's dispersion, relaxed 32 placings, and has a work of separation of 1.54 J/m² for this one", "CoAl₂O₄ ends, before relaxing and in one cell of its face, in AlO, O at 0.3 Å, Co₂Al₂O₄ at 1.6 Å, Al₂O₂ at 2.9 Å (the cut goes through a plane of Al₂O₂, and leaves it partly filled, with AlO)", "YSi ends, before relaxing and in one cell of its face, in YSi, YSi at 1.9 Å", "the potential has no spin, and was given Zn in place of Co"], "other_endings": [], "bonding": "shortest distance across 2.14 Å (Y–O, the film's atom first); contacts within 1.17 times their covalent radii and 0.7 Å of both atoms' shortest: Y–O 4.3 per nm² at 2.14–2.33 Å, Si–Al 1.1 per nm² at 2.46 Å", "magnetism": ["bulk CoAl₂O₄ is antiferromagnetic, with 2.6 µB on Co, which came lowest from 2 collinear starts in VASP's r²SCAN before it was relaxed, by 16 meV for each magnetic atom; longer and non-collinear orders weren't tried, and the real crystal's may differ", "in our DFT code's spheres, which differ from VASP's, its magnetic atoms nearest the interface have 2.4 µB on Co, against 2.4 µB on Co at the bare face; inside the slab they have 2.4 µB on Co", "CoAl₂O₄'s cells are counted as magnetic ones, and its slab's moments needn't cancel", "with spins started as in the bulk, the joined cell has 0.0 µB, and its parts 0.0"], "moments_of_the_structures_atoms_bohr_magnetons": [0.05, 0.0, -0.01, 2.41, -2.33, 0.0, 0.0, -0.06, 0.06, 0.06, -0.06, -0.05, 0.05, 0.0, -0.0, 0.04, -0.06, 2.42, -2.4, -0.0, -0.0, -0.06, 0.06, 0.06, -0.06, -0.06, 0.06, 0.0, -0.0, 0.06, -0.06, 2.42, -2.42, 0.0, 0.0, -0.06, 0.06, 0.06, -0.06, -0.06, 0.06, -0.0, -0.0, 0.06, -0.06, 2.42, -2.42, 0.0, 0.0, -0.06, 0.06, 0.06, -0.06, -0.06, 0.06, -0.0, -0.0, 0.06, -0.06, 2.42, -2.42, -0.0, -0.0, -0.06, 0.06, 0.06, -0.06, -0.06, 0.06, -0.0, 0.0, 0.06, -0.06, 2.44, -2.4, -0.0, -0.0, -0.06, 0.06, 0.06, -0.07, -0.05, 0.05, 0.0, 0.0, 0.05, -0.05, 2.4, -2.37, 0.0, 0.0, -0.06, 0.07, 0.06, -0.04, -0.01, -0.0, 0.01, 0.05, 0.0, -0.01, 2.41, -2.33, 0.0, 0.0, -0.06, 0.06, 0.06, -0.06, -0.05, 0.05, 0.0, -0.0, 0.04, -0.06, 2.42, -2.4, -0.0, -0.0, -0.06, 0.06, 0.06, -0.06, -0.06, 0.06, 0.0, -0.0, 0.06, -0.06, 2.42, -2.42, 0.0, 0.0, -0.06, 0.06, 0.06, -0.06, -0.06, 0.06, -0.0, -0.0, 0.06, -0.06, 2.42, -2.42, 0.0, 0.0, -0.06, 0.06, 0.06, -0.06, -0.06, 0.06, -0.0, -0.0, 0.06, -0.06, 2.42, -2.42, -0.0, -0.0, -0.06, 0.06, 0.06, -0.06, -0.06, 0.06, -0.0, 0.0, 0.06, -0.06, 2.43, -2.4, -0.0, -0.0, -0.06, 0.06, 0.06, -0.06, -0.06, 0.05, 0.0, 0.0, 0.05, -0.05, 2.4, -2.37, 0.0, 0.0, -0.04, 0.06, 0.08, -0.05, -0.01, -0.0, -0.01, -0.05, 0.0, -0.05, 0.0, -0.02, -0.0, 0.03, -0.0, 0.05, -0.01, 0.01, -0.0, -0.0, 0.0, 0.03, -0.0, 0.02, -0.01, 0.0, -0.01, -0.02, -0.0, -0.02, 0.0, 0.02, -0.0, -0.01, 0.0, -0.01, 0.01, -0.03, 0.01, -0.04, 0.0, 0.0, -0.0, -0.03, -0.0, -0.05, 0.0, -0.03, 0.0, 0.01, 0.01, 0.04, -0.0, 0.03, -0.0], "structure": {"cell_A": [[5.705, 0.0, 0.0], [0.0, 16.136, 0.0], [0.0, 0.0, 46.08]], "symbols": "O Al O Co Co Al Al O O O O O O Al Al O O Co Co Al Al O O O O O O Al Al O O Co Co Al Al O O O O O O Al Al O O Co Co Al Al O O O O O O Al Al O O Co Co Al Al O O O O O O Al Al O O Co Co Al Al O O O O O O Al Al O O Co Co Al Al O O O O O Al O O Al O Co Co Al Al O O O O O O Al Al O O Co Co Al Al O O O O O O Al Al O O Co Co Al Al O O O O O O Al Al O O Co Co Al Al O O O O O O Al Al O O Co Co Al Al O O O O O O Al Al O O Co Co Al Al O O O O O O Al Al O O Co Co Al Al O O O O O Al O Y Si Y Si Y Si Y Si Y Si Y Si Y Si Y Si Y Si Y Si Y Si Y Si Y Si Y Si Y Si Y Si Y Si Y Si Y Si Y Si Y Si Y Si Y Si Y Si", "substrate_atoms": 196, "positions_from_the_learned_potential_A": [[2.86, 3.46, 7.13], [2.85, 5.05, 7.66], [2.85, 6.87, 7.61], [2.85, 2.07, 8.44], [5.7, 4.15, 9.02], [1.57, 7.18, 8.96], [4.14, 7.18, 8.96], [4.18, 5.24, 8.89], [4.33, 0.87, 8.89], [1.37, 0.87, 8.88], [1.53, 5.24, 8.89], [2.85, 6.91, 10.24], [0.0, 7.14, 9.94], [0.0, 1.06, 10.08], [2.85, 5.02, 10.35], [2.85, 3.17, 10.39], [5.7, 2.91, 10.39], [0.0, 6.1, 11.66], [2.85, 0.09, 11.74], [4.26, 2.99, 11.66], [1.44, 2.99, 11.66], [1.24, 1.12, 11.67], [1.56, 4.93, 11.7], [4.14, 4.93, 11.7], [4.46, 1.12, 11.67], [0.0, 2.91, 12.93], [2.85, 3.14, 12.93], [2.85, 5.04, 13.09], [0.0, 1.01, 13.09], [0.0, 7.18, 13.26], [2.85, 6.94, 13.26], [2.85, 2.02, 14.52], [0.0, 4.03, 14.52], [1.43, 7.06, 14.52], [4.28, 7.06, 14.52], [4.12, 5.16, 14.52], [4.44, 0.89, 14.52], [1.26, 0.89, 14.52], [1.59, 5.16, 14.52], [2.85, 6.94, 15.78], [0.0, 7.18, 15.78], [0.0, 1.01, 15.95], [2.85, 5.04, 15.95], [2.85, 3.14, 16.11], [0.0, 2.91, 16.11], [0.0, 6.05, 17.37], [2.85, 8.07, 17.37], [4.28, 3.03, 17.37], [1.43, 3.03, 17.37], [1.26, 1.12, 17.37], [1.59, 4.93, 17.37], [4.12, 4.93, 17.37], [4.44, 1.12, 17.37], [0.0, 2.91, 18.64], [2.85, 3.14, 18.64], [2.85, 5.04, 18.8], [0.0, 1.01, 18.8], [0.0, 7.18, 18.96], [2.85, 6.94, 18.96], [2.85, 2.02, 20.23], [0.0, 4.03, 20.23], [1.43, 7.06, 20.23], [4.28, 7.06, 20.23], [4.12, 5.16, 20.23], [4.44, 0.89, 20.23], [1.26, 0.89, 20.23], [1.59, 5.16, 20.23], [2.85, 6.94, 21.49], [0.0, 7.18, 21.49], [0.0, 1.01, 21.65], [2.85, 5.04, 21.65], [2.85, 3.14, 21.82], [0.0, 2.91, 21.82], [5.68, 6.07, 23.05], [2.88, 0.1, 22.96], [4.28, 3.01, 23.08], [1.43, 3.02, 23.07], [1.27, 1.14, 23.1], [1.55, 4.92, 23.05], [4.11, 4.93, 23.08], [4.48, 1.13, 23.11], [5.7, 2.94, 24.41], [2.86, 3.16, 24.37], [2.8, 5.04, 24.41], [0.08, 1.07, 24.62], [5.58, 7.14, 24.75], [2.71, 6.93, 24.51], [2.99, 1.98, 26.01], [5.46, 4.09, 25.93], [1.4, 7.13, 25.74], [4.03, 7.21, 25.75], [4.04, 5.37, 25.88], [4.5, 0.78, 25.89], [1.47, 0.85, 25.85], [1.43, 5.15, 25.87], [2.67, 6.95, 27.13], [2.7, 5.01, 27.16], [3.57, 3.4, 27.25], [2.86, 11.52, 7.13], [2.85, 13.12, 7.66], [2.85, 14.94, 7.61], [2.85, 10.14, 8.44], [5.7, 12.22, 9.02], [1.57, 15.25, 8.96], [4.14, 15.25, 8.96], [4.18, 13.31, 8.89], [4.33, 8.94, 8.89], [1.37, 8.94, 8.88], [1.53, 13.3, 8.89], [2.85, 14.97, 10.24], [0.0, 15.21, 9.94], [0.0, 9.12, 10.08], [2.85, 13.09, 10.35], [2.85, 11.24, 10.39], [5.7, 10.98, 10.39], [0.0, 14.17, 11.66], [2.85, 8.16, 11.74], [4.26, 11.06, 11.66], [1.44, 11.06, 11.66], [1.24, 9.19, 11.67], [1.56, 13.0, 11.7], [4.14, 13.0, 11.7], [4.46, 9.19, 11.67], [0.0, 10.98, 12.93], [2.85, 11.21, 12.93], [2.85, 13.11, 13.09], [0.0, 9.08, 13.09], [0.0, 15.24, 13.26], [2.85, 15.01, 13.26], [2.85, 10.08, 14.52], [0.0, 12.1, 14.52], [1.43, 15.13, 14.52], [4.28, 15.13, 14.52], [4.12, 13.23, 14.52], [4.44, 8.96, 14.52], [1.26, 8.96, 14.52], [1.59, 13.23, 14.52], [2.85, 15.01, 15.78], [0.0, 15.24, 15.78], [0.0, 9.08, 15.95], [2.85, 13.11, 15.95], [2.85, 11.21, 16.11], [0.0, 10.98, 16.11], [0.0, 14.12, 17.37], [2.85, 16.14, 17.37], [4.28, 11.09, 17.37], [1.43, 11.09, 17.37], [1.26, 9.19, 17.37], [1.59, 12.99, 17.37], [4.12, 12.99, 17.37], [4.44, 9.19, 17.37], [0.0, 10.98, 18.64], [2.85, 11.21, 18.64], [2.85, 13.11, 18.8], [0.0, 9.08, 18.8], [0.0, 15.24, 18.96], [2.85, 15.01, 18.96], [2.85, 10.08, 20.23], [0.0, 12.1, 20.23], [1.43, 15.13, 20.23], [4.28, 15.13, 20.23], [4.12, 13.23, 20.23], [4.44, 8.96, 20.23], [1.26, 8.96, 20.23], [1.59, 13.23, 20.23], [2.85, 15.01, 21.49], [0.0, 15.24, 21.49], [0.0, 9.08, 21.65], [2.85, 13.11, 21.65], [2.85, 11.21, 21.82], [0.0, 10.98, 21.82], [0.03, 14.11, 23.03], [2.83, 8.16, 22.97], [4.28, 11.08, 23.07], [1.42, 11.07, 23.07], [1.23, 9.2, 23.09], [1.6, 12.99, 23.08], [4.16, 12.98, 23.05], [4.44, 9.2, 23.09], [0.0, 11.0, 24.38], [2.84, 11.21, 24.37], [2.92, 13.08, 24.41], [5.63, 9.14, 24.62], [0.14, 15.19, 24.72], [3.01, 14.98, 24.48], [2.69, 10.09, 26.03], [0.24, 12.1, 25.94], [1.71, 15.26, 25.71], [4.33, 15.15, 25.68], [4.23, 13.11, 25.86], [4.24, 8.96, 25.85], [1.22, 8.88, 25.87], [1.65, 13.46, 25.87], [3.23, 14.96, 27.13], [2.92, 13.07, 27.18], [1.81, 11.48, 27.26], [0.9, 2.22, 38.91], [3.52, 0.94, 38.95], [3.64, 3.29, 37.04], [0.77, 4.46, 37.01], [0.8, 2.18, 35.1], [3.65, 1.01, 35.08], [3.64, 3.28, 33.18], [0.78, 4.48, 33.17], [0.77, 2.21, 31.28], [3.56, 0.94, 31.31], [3.58, 3.08, 29.36], [1.04, 4.58, 29.29], [5.18, 6.26, 38.91], [2.09, 4.97, 38.95], [2.21, 7.32, 37.04], [5.04, 8.49, 37.01], [5.08, 6.21, 35.1], [2.23, 5.04, 35.08], [2.22, 7.32, 33.2], [5.06, 8.48, 33.2], [5.13, 6.22, 31.18], [2.32, 5.07, 31.25], [2.19, 7.39, 29.27], [5.19, 8.56, 29.38], [3.75, 10.29, 38.91], [0.67, 9.0, 38.95], [0.78, 11.36, 37.04], [3.62, 12.52, 37.01], [3.65, 10.25, 35.1], [0.8, 9.07, 35.08], [0.77, 11.36, 33.18], [3.61, 12.53, 33.17], [3.67, 10.2, 31.28], [0.82, 9.07, 31.29], [0.78, 11.2, 29.2], [3.71, 12.47, 29.46], [2.32, 14.33, 38.91], [4.94, 13.04, 38.95], [5.06, 15.39, 37.04], [2.19, 0.42, 37.01], [2.23, 14.28, 35.1], [5.08, 13.11, 35.08], [5.03, 15.38, 33.19], [2.15, 0.41, 33.22], [2.15, 14.27, 31.27], [5.1, 13.16, 31.22], [4.52, 15.36, 29.06], [2.06, 0.49, 29.47]], "relaxed_positions_A": [[2.86, 3.46, 7.13], [2.85, 5.05, 7.66], [2.85, 6.87, 7.61], [2.85, 2.07, 8.44], [5.7, 4.15, 9.02], [1.57, 7.18, 8.96], [4.14, 7.18, 8.96], [4.18, 5.24, 8.89], [4.33, 0.87, 8.89], [1.37, 0.87, 8.88], [1.53, 5.24, 8.89], [2.85, 6.91, 10.24], [0.0, 7.14, 9.94], [0.0, 1.06, 10.08], [2.85, 5.02, 10.35], [2.85, 3.17, 10.39], [5.7, 2.91, 10.39], [0.0, 6.1, 11.66], [2.85, 0.09, 11.74], [4.26, 2.99, 11.66], [1.44, 2.99, 11.66], [1.24, 1.12, 11.67], [1.56, 4.93, 11.7], [4.14, 4.93, 11.7], [4.46, 1.12, 11.67], [0.0, 2.91, 12.93], [2.85, 3.14, 12.93], [2.85, 5.04, 13.09], [0.0, 1.01, 13.09], [0.0, 7.18, 13.26], [2.85, 6.94, 13.26], [2.85, 2.02, 14.52], [0.0, 4.03, 14.52], [1.43, 7.06, 14.52], [4.28, 7.06, 14.52], [4.12, 5.16, 14.52], [4.44, 0.89, 14.52], [1.26, 0.89, 14.52], [1.59, 5.16, 14.52], [2.85, 6.94, 15.78], [0.0, 7.18, 15.78], [0.0, 1.01, 15.95], [2.85, 5.04, 15.95], [2.85, 3.14, 16.11], [0.0, 2.91, 16.11], [0.0, 6.05, 17.37], [2.85, 8.07, 17.37], [4.28, 3.03, 17.37], [1.43, 3.03, 17.37], [1.26, 1.12, 17.37], [1.59, 4.93, 17.37], [4.12, 4.93, 17.37], [4.44, 1.12, 17.37], [0.0, 2.91, 18.64], [2.85, 3.14, 18.64], [2.85, 5.04, 18.8], [0.0, 1.01, 18.8], [0.0, 7.18, 18.96], [2.85, 6.94, 18.96], [2.85, 2.02, 20.23], [0.0, 4.03, 20.23], [1.43, 7.06, 20.23], [4.28, 7.06, 20.23], [4.12, 5.16, 20.23], [4.44, 0.89, 20.23], [1.26, 0.89, 20.23], [1.59, 5.16, 20.23], [2.85, 6.94, 21.49], [0.0, 7.18, 21.49], [0.0, 1.01, 21.65], [2.85, 5.04, 21.65], [2.85, 3.14, 21.82], [0.0, 2.91, 21.82], [5.68, 6.07, 23.09], [2.88, 0.1, 22.98], [4.28, 3.02, 23.1], [1.42, 3.03, 23.09], [1.26, 1.15, 23.08], [1.56, 4.92, 23.04], [4.1, 4.93, 23.07], [4.49, 1.14, 23.1], [5.71, 2.95, 24.41], [2.86, 3.15, 24.37], [2.8, 5.03, 24.44], [0.09, 1.08, 24.63], [5.57, 7.17, 24.75], [2.7, 6.92, 24.51], [3.01, 1.99, 26.05], [5.44, 4.04, 26.06], [1.38, 7.12, 25.75], [4.01, 7.21, 25.75], [4.03, 5.38, 25.86], [4.51, 0.77, 25.9], [1.49, 0.86, 25.83], [1.44, 5.13, 25.86], [2.66, 6.96, 27.14], [2.71, 5.01, 27.17], [3.68, 3.42, 27.23], [2.86, 11.52, 7.13], [2.85, 13.12, 7.66], [2.85, 14.94, 7.61], [2.85, 10.14, 8.44], [5.7, 12.22, 9.02], [1.57, 15.25, 8.96], [4.14, 15.25, 8.96], [4.18, 13.31, 8.89], [4.33, 8.94, 8.89], [1.37, 8.94, 8.88], [1.53, 13.3, 8.89], [2.85, 14.97, 10.24], [0.0, 15.21, 9.94], [0.0, 9.12, 10.08], [2.85, 13.09, 10.35], [2.85, 11.24, 10.39], [5.7, 10.98, 10.39], [0.0, 14.17, 11.66], [2.85, 8.16, 11.74], [4.26, 11.06, 11.66], [1.44, 11.06, 11.66], [1.24, 9.19, 11.67], [1.56, 13.0, 11.7], [4.14, 13.0, 11.7], [4.46, 9.19, 11.67], [0.0, 10.98, 12.93], [2.85, 11.21, 12.93], [2.85, 13.11, 13.09], [0.0, 9.08, 13.09], [0.0, 15.24, 13.26], [2.85, 15.01, 13.26], [2.85, 10.08, 14.52], [0.0, 12.1, 14.52], [1.43, 15.13, 14.52], [4.28, 15.13, 14.52], [4.12, 13.23, 14.52], [4.44, 8.96, 14.52], [1.26, 8.96, 14.52], [1.59, 13.23, 14.52], [2.85, 15.01, 15.78], [0.0, 15.24, 15.78], [0.0, 9.08, 15.95], [2.85, 13.11, 15.95], [2.85, 11.21, 16.11], [0.0, 10.98, 16.11], [0.0, 14.12, 17.37], [2.85, 16.14, 17.37], [4.28, 11.09, 17.37], [1.43, 11.09, 17.37], [1.26, 9.19, 17.37], [1.59, 12.99, 17.37], [4.12, 12.99, 17.37], [4.44, 9.19, 17.37], [0.0, 10.98, 18.64], [2.85, 11.21, 18.64], [2.85, 13.11, 18.8], [0.0, 9.08, 18.8], [0.0, 15.24, 18.96], [2.85, 15.01, 18.96], [2.85, 10.08, 20.23], [0.0, 12.1, 20.23], [1.43, 15.13, 20.23], [4.28, 15.13, 20.23], [4.12, 13.23, 20.23], [4.44, 8.96, 20.23], [1.26, 8.96, 20.23], [1.59, 13.23, 20.23], [2.85, 15.01, 21.49], [0.0, 15.24, 21.49], [0.0, 9.08, 21.65], [2.85, 13.11, 21.65], [2.85, 11.21, 21.82], [0.0, 10.98, 21.82], [0.03, 14.11, 23.07], [2.83, 8.16, 23.0], [4.28, 11.08, 23.08], [1.42, 11.07, 23.09], [1.22, 9.2, 23.09], [1.61, 12.99, 23.07], [4.15, 12.98, 23.03], [4.44, 9.21, 23.07], [-0.0, 11.02, 24.38], [2.84, 11.21, 24.35], [2.92, 13.07, 24.43], [5.62, 9.15, 24.63], [0.16, 15.21, 24.72], [3.03, 14.97, 24.48], [2.68, 10.11, 26.06], [0.26, 12.09, 25.99], [1.73, 15.26, 25.73], [4.35, 15.13, 25.68], [4.24, 13.1, 25.83], [4.21, 8.97, 25.82], [1.23, 8.88, 25.86], [1.67, 13.46, 25.87], [3.23, 14.95, 27.11], [2.94, 13.06, 27.18], [1.81, 11.48, 27.25], [0.93, 2.23, 38.95], [3.55, 0.95, 38.99], [3.66, 3.3, 37.08], [0.79, 4.47, 37.05], [0.83, 2.19, 35.14], [3.68, 1.01, 35.12], [3.65, 3.29, 33.2], [0.76, 4.48, 33.19], [0.76, 2.22, 31.3], [3.54, 0.94, 31.31], [3.61, 3.09, 29.34], [1.02, 4.55, 29.27], [5.2, 6.27, 38.95], [2.12, 4.98, 38.99], [2.24, 7.33, 37.08], [5.07, 8.5, 37.05], [5.11, 6.22, 35.14], [2.25, 5.05, 35.12], [2.23, 7.32, 33.21], [5.04, 8.47, 33.22], [5.13, 6.21, 31.19], [2.3, 5.06, 31.25], [2.22, 7.38, 29.27], [5.19, 8.54, 29.34], [3.78, 10.3, 38.95], [0.69, 9.01, 38.99], [0.81, 11.37, 37.08], [3.65, 12.53, 37.05], [3.68, 10.26, 35.14], [0.83, 9.08, 35.12], [0.78, 11.37, 33.18], [3.59, 12.52, 33.19], [3.67, 10.21, 31.28], [0.8, 9.06, 31.28], [0.76, 11.2, 29.17], [3.68, 12.44, 29.44], [2.35, 14.33, 38.95], [4.97, 13.05, 38.99], [5.09, 15.4, 37.08], [2.22, 0.43, 37.05], [2.25, 14.29, 35.14], [5.11, 13.12, 35.12], [5.03, 15.39, 33.2], [2.15, 0.41, 33.24], [2.14, 14.28, 31.26], [5.08, 13.16, 31.21], [4.5, 15.38, 29.03], [2.05, 0.52, 29.44]], "largest_force_eV_per_A": 0.044}, "notes_on_the_results": {"warnings": ["Alone, the slab of CoAl₂O₄ has states deep in its gap, as a face that isn't fully reconstructed does. Its bare levels, the dipole and the work may therefore be far from a real surface's, and so may the line-up where the crystals hardly bond."]}, "run_times": ["structure search with the learned potential PET-MAD and D3 (244 atoms): 779 s on 16 vCPUs (AMD EPYC).", "r²SCAN+rVV10 potentials and edges of a bulk crystal in our DFT code (14 atoms): 10 s on 16 vCPUs (AMD EPYC).", "HSE06 band edges of a bulk crystal in our DFT code (14 atoms): 35 s on 16 vCPUs (AMD EPYC).", "r²SCAN+rVV10 relaxation of a slab in our DFT code (244 atoms): 7,388 s on 60 vCPUs (AMD EPYC).", "r²SCAN+rVV10 single point of a slab in our DFT code, 2 runs (196 to 244 atoms): 369 to 1,048 s each on 60 vCPUs (AMD EPYC, Intel Xeon).", "r²SCAN+rVV10 relaxation of a slab in our DFT code, 2 runs (48 to 196 atoms): 39 to 1,389 s each on 16 vCPUs (AMD EPYC).", "r²SCAN+rVV10 single point of a slab in our DFT code (48 atoms): 24 s on 16 vCPUs (AMD EPYC)."]}